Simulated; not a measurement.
{"property": "migration barrier, by several methods", "host": "Ge", "host_structure": "diamond-cubic", "defect": "interstitial Ca", "charge": 2, "unpaired_electrons": 0, "definition": "The highest point of the lowest path that was found on which the guest can travel without end in at least one direction, counted from the defect's lowest form (a form is a relaxed local minimum), at a fixed charge and spin. As for diffusion in equilibrium, the path needn't pass through that form, though a guest that starts there has to get out of it first. The guest may take a host atom's site while that atom stays beside it (within 3.3 Å for the lowest form, unless the path has a lower one, and about 4.7 Å on the way, or 0.3 Å more in the larger cell). It leaves out the energy to form the defect, and any trapping at others. That path is r²SCAN's, for travel in all three dimensions. Only this charge was tried. It needn't be the stable one at a given Fermi level.", "in_every_method": "The structures are r²SCAN's, in fixed supercells on the host's r²SCAN lattice, and the other methods' values are at those. A method shares the doubts of those that it builds on. There is no zero-point, thermal or spin–orbit term, and the two functionals have no added dispersion term. The values are for supercells with no spin polarisation, and a state with opposite moments on two parts of the defect can be lower. A charged cell has a uniform background, and no correction, which would nearly cancel in a barrier.", "check_against_measurements": "The measured barriers were of guests and vacancies, mostly in silicon, all under 2.1 eV, and none of a halogen. RPA+ and CCSD(T) came no nearer than r²SCAN. The search can miss a lower form or path, which no later method would mend, and a measured barrier can include trapping or be along a harder direction.", "methods": [{"method": "r²SCAN", "program": "dft", "how": "Plane-wave PAW DFT, on the host's r²SCAN lattice, with the supercell fixed and all atoms free. Forms were relaxed from many starts and joined by climbing-image elastic bands, in r²SCAN at 420 eV, in 64 sites with 2×2×2 k-points. The search then went on from its low forms and hops in 216 sites with one mean-value k-point. In all it took 32 relaxations and 9 bands in r²SCAN. r²SCAN's barrier is from single points on the deciding structures, at 520 eV with 2×2×2 k-points. Those runs were made earlier, and aren't among the times below.", "known_error": "It missed 20 measured barriers in covalent semiconductors by 0.11 eV on average (at worst 0.75 too low).", "barrier_eV": 1.41}, {"method": "HSE06", "program": "dft", "how": "r²SCAN's value, plus the change from r²SCAN to HSE06 in self-consistent single points, in 64 sites at 520 eV with 2×2×2 k-points.", "known_error": "It missed 20 measured barriers in covalent semiconductors by 0.14 eV on average (at worst 0.76 too low).", "barrier_eV": 1.46}, {"method": "RPA+ on r²SCAN's orbitals", "program": "dft", "how": "r²SCAN's value, plus the change from r²SCAN to exact exchange with random-phase correlation and a local short-range correction, evaluated once on r²SCAN's orbitals. That is for the whole cell of 64 sites at 500 eV, without the cores' correlation, at the one k-point (½, ½, 0).", "known_error": "It missed 19 measured barriers in covalent semiconductors by 0.11 eV on average (at worst 0.78 too low). Another k-point moved its change by up to 0.24 eV in a test with a small gap, and by 0.03 or less in four others.", "barrier_eV": 1.44, "each_run_with_its_scf": ["33.1 minutes on 32 vCPUs, with 26 GiB", "33.0 minutes on 32 vCPUs, with 26 GiB"]}, {"method": "RPA+ on HSE06's orbitals", "program": "dft", "how": "HSE06's value, plus the change from HSE06 to exact exchange with random-phase correlation and a local short-range correction, evaluated once on HSE06's orbitals. That is for the whole cell of 64 sites at 500 eV, without the cores' correlation, at the one k-point (½, ½, 0).", "known_error": "It missed 20 measured barriers in covalent semiconductors by 0.11 eV on average (at worst 0.77 too low). Other k-points moved its change by up to 0.05 eV in five hops in Si and Ge.", "doubts": ["Some of these results are doubtful; see the notes after them."], "barrier_eV": 1.44, "each_run_with_its_scf": ["41.4 minutes on 32 vCPUs, with 33 GiB", "41.6 minutes on 32 vCPUs, with 33 GiB"], "notes_on_the_results": {"doubts": ["The program warned of gap_may_close, as given below."]}}, {"method": "CCSD(T) embedded in RPA+", "program": "dft", "how": "The value in RPA+ on HSE06's orbitals, plus the change when coupled cluster with singles, doubles and perturbative triples replaces it for a region around the defect, in the same cell and at the same k-point. It keeps about 8 to 11 virtual natural orbitals for each occupied one, with an MP2 correction for more. The rest of the crystal stays in RPA+.", "known_error": "It missed 20 measured barriers in covalent semiconductors by 0.11 eV on average (at worst 0.73 too low). A larger region or more virtual orbitals moved it by up to 0.03 eV in five simple closed-shell hops.", "why_null": "It wasn't run, since a region of whole shells, with all the nearest neighbours of the atoms that change, would have over about 48 occupied orbitals, the limit that was set for these machines' memory.", "barrier_eV": null}], "warnings_in_those_runs": {"gap_may_close": "In an SCF for embedding: The band gap may be spurious or overestimated because this calculation uses exact exchange with too few k-points."}, "structures": {"about": "r²SCAN's places in the smaller cell, in Å, of the atoms near the change, at the minimum and then at the saddle, where like atoms are paired by nearness. The saddle needn't lie beside the minimum, so the arrows needn't show a single hop, and an atom's periodic image may be nearer to the guest than the place that is shown.", "unit_cell_ang": [[5.675, 0.0, 0.0], [0.0, 5.675, 0.0], [0.0, 0.0, 5.675]], "supercell_ang": [[0.0, -11.35, 0.0], [-11.35, 0.0, 0.0], [0.0, 0.0, -11.35]], "atoms": ["Ca 0.00 0.00 0.00 → 0.71 0.71 -0.71", "Ge 0.00 0.00 -2.93 → -0.12 -0.12 -3.08", "Ge 2.93 0.00 0.00 → 3.08 -0.12 0.12", "Ge 1.54 -1.54 -1.54 → 1.54 -1.67 -1.54", "Ge 0.00 2.93 0.00 → -0.12 3.08 0.12", "Ge -1.54 1.54 -1.54 → -1.67 1.54 -1.54", "Ge 1.54 1.54 1.54 → 1.54 1.54 1.66", "Ge -1.54 -1.54 1.54 → -1.36 -1.36 1.36", "Ge -2.93 0.00 0.00 → -2.87 0.02 -0.02", "Ge 0.00 0.00 2.93 → 0.02 0.02 2.87", "Ge 0.00 -2.93 0.00 → 0.02 -2.87 -0.02"]}, "run_times": ["r²SCAN single point, in the DFT code, 2 runs (65 atoms): 25 to 35 s each on 16 vCPUs (AMD EPYC).", "HSE06 single point, in the DFT code, 2 runs (65 atoms): 161 to 168 s each on 16 vCPUs (AMD EPYC).", "RPA+ single point on r²SCAN's orbitals, in the DFT code, 2 runs (65 atoms): 1,982 to 1,986 s each on 32 vCPUs (AMD EPYC).", "RPA+ single point on HSE06's orbitals, in the DFT code, 2 runs (65 atoms): 2,483 to 2,500 s each on 32 vCPUs (AMD EPYC)."]}